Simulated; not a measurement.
{"material": "P-3m1 CaMg₂N₂(0001) on Fm-3m PbSe(100)", "family": "junctions of semiconductors and insulators", "design": {"substrate": "PbSe", "film": "CaMg2N2", "fit": 1}, "method": "One abrupt interface between two stoichiometric slabs in vacuum, at 0 K, with the film strained to the substrate. Indices are on the axes of each space group's standard setting. Each crystal was relaxed beforehand in r²SCAN+rVV10 in VASP. The learned potential PET-MAD ranked its faces and endings, and with D3 chose the arrangement, and but for magnetic metals and some other magnets set the film's thinning and inner displacements and each slab's far face, which DFT holds as they are. r²SCAN+rVV10 in our DFT code (PAW, 480 eV, dipole correction) relaxed up to 6 Å on each side of the interface, and the same atoms of each slab alone, for up to three pairs of endings. The values are those of the pair with the highest work of separation less the cost of its two cuts, which is the potential's less what the bare slabs gain in DFT. Band edges are those of the unstrained bulk crystals in HSE06, plus any spin–orbit shift, lined up by the atoms' potentials in each slab's middle, and followed to the interface along any field there. The spin–orbit shifts of PbSe are HSE06's own, on that build. They're how far the whole zone's edges move, against the mean potential, when the coupling is turned on.", "check_against_measurements": {"summary": "The valence offsets were compared with published measurements on 103 pairs, whatever face was measured, and the conduction offsets on 40, many of them derived from measured gaps. They were 0.91 and 0.93 eV off (root mean square). Half of the valence offsets were within 0.38 eV, but 19 missed by over 1 eV, and the worst by 3.9 eV. Sorted afterwards, those with a face that is said to be made neutral by a partly filled plane, or with a warning of a field, did no better than predicting no change, and those with a gap of over 6 eV were about 1.2 eV off. The work and the dipole are unchecked. About a fifth of the library was added after this comparison: most of its magnets, ordered alloys and semimetals, every crystal of over 24 atoms, and those with Pr, Nd or a noble gas.", "properties": {"valence offset": {"bar": "missed, with a mean error in a change of 0.92 eV, against a bar of 0.35 and 1.76 for predicting no change", "least_change_taken_as_resolved": "0.95 eV"}, "conduction offset": {"bar": "missed, with a mean error in a change of 0.70 eV, against a bar of 0.35 and 1.42 for predicting no change", "least_change_taken_as_resolved": "0.95 eV"}}}, "known_limit": "Our DFT code often warns that a k-mesh, which is shifted off Γ, lacks the crystal's symmetry. For 107 bulk crystals with that warning, the HSE06 gaps were within 0.1 eV of VASP's. Its effect on the slabs is untested.", "warnings": ["Nothing tests how far the two crystals would react in time, or whether this interface could be grown. Other faces, endings or oxygen contents can give very different values."], "caution": "Some of these results are doubtful; see the notes after them.", "substrate": {"formula": "PbSe", "space_group": "Fm-3m", "lattice_lengths_A": [6.145, 6.145, 6.145], "face": "(100)", "cells_in_the_ending": 1, "outer_planes_before_relaxing": "PbSe, PbSe at 3.1 Å", "on_the_relaxed_bare_face": "each element's outermost atom lies at a depth of 0.0 Å for Se and 0.1 Å for Pb", "hse06_gap_eV": 0.15, "r2scan_rvv10_gap_without_spin_orbit_coupling_eV": 0.57, "spin_orbit_coupling_included": true, "bare_ionisation_energy_eV": 4.52, "bare_electron_affinity_eV": 4.37}, "film": {"formula": "CaMg2N2", "space_group": "P-3m1", "lattice_lengths_A": [3.523, 3.523, 6.041], "face": "(0001)", "cells_in_the_ending": 1, "outer_planes_before_relaxing": "Mg, N at 0.6 Å, Ca at 2.2 Å", "on_the_relaxed_bare_face": "each element's outermost atom lies at a depth of 0.0 Å for Mg, 0.6 Å for N and 2.2 Å for Ca", "note": "The lattice lengths are the unstrained crystal's, and the bare levels the strained film's.", "hse06_gap_eV": 3.31, "r2scan_rvv10_gap_without_spin_orbit_coupling_eV": 2.78, "spin_orbit_coupling_included": false, "bare_ionisation_energy_eV": 4.06, "bare_electron_affinity_eV": 0.75}, "fit": "5 cells of CaMg₂N₂(0001) on 3 of PbSe(100), with [1-100] along [001], in 56.6 Å² and 123 atoms; the film is strained by +4.7% and +0.7% in the plane and −1.5% along its normal", "values": {"valence_offset_eV": -0.52, "conduction_offset_eV": 2.64, "work_of_separation_J_per_m2": 0.73, "shortest_distance_across_A": 2.41, "interface_dipole_eV": -0.98, "alignment": "straddling (type I), with the lower conduction edge in PbSe and the higher valence edge in PbSe"}, "standard_errors": {}, "definitions": {"valence_offset_eV": "The film's valence edge less the substrate's.", "conduction_offset_eV": "The film's conduction edge less the substrate's.", "work_of_separation_J_per_m2": "The energy to part the interface into two relaxed slabs, with the film still strained.", "shortest_distance_across_A": "The shortest distance between an atom of the substrate and one of the film.", "interface_dipole_eV": "How far joining raises the film's levels against the substrate's, from where a common vacuum level puts them."}, "search": ["the learned potential PET-MAD, with D3's dispersion, relaxed 32 placings, and has a work of separation of 0.81 J/m² for this one", "PbSe ends, before relaxing and in one cell of its face, in PbSe, PbSe at 3.1 Å", "CaMg₂N₂ ends, before relaxing and in one cell of its face, in Mg, N at 0.6 Å, Ca at 2.2 Å"], "other_endings": [], "bonding": "shortest distance across 2.41 Å (N–Pb, the film's atom first); contacts within 1.17 times their covalent radii and 0.7 Å of both atoms' shortest: N–Pb 1.8 per nm² at 2.41 Å, Mg–Se 5.3 per nm² at 2.70–2.84 Å, Mg–Pb 3.5 per nm² at 3.15 Å", "structure": {"cell_A": [[4.345, 4.345, 0.0], [-8.69, 4.345, 0.0], [0.0, 0.0, 53.76]], "symbols": "Pb Se Pb Se Pb Se Pb Se Pb Se Pb Se Pb Se Pb Se Pb Se Pb Se Pb Se Pb Se Pb Se Pb Se Pb Se Pb Se Pb Se Pb Se Pb Se Pb Se Pb Se Pb Se Pb Se Pb Se Mg N Ca N Mg Mg N Ca N Mg Mg N Ca N Mg Mg N Ca N Mg Mg N Ca N Mg Mg N Ca N Mg Mg N Ca N Mg Mg N Ca N Mg Mg N Ca N Mg Mg N Ca N Mg Mg N Ca N Mg Mg N Ca N Mg Mg N Ca N Mg Mg N Ca N Mg Mg N Ca N Mg", "substrate_atoms": 48, "positions_from_the_learned_potential_A": [[-2.18, 6.52, 6.68], [-4.35, 4.34, 6.66], [-4.35, 4.34, 9.56], [-2.18, 6.51, 9.56], [-2.17, 6.52, 12.77], [-4.35, 4.35, 12.77], [-4.35, 4.35, 15.84], [-2.17, 6.52, 15.84], [-2.17, 6.52, 18.91], [-4.35, 4.35, 18.91], [-4.35, 4.35, 21.98], [-2.17, 6.52, 21.98], [-2.16, 6.53, 25.02], [-4.35, 4.34, 25.0], [-4.5, 4.18, 28.51], [-2.27, 6.41, 28.06], [2.17, 2.17, 6.68], [-4.35, 8.68, 6.66], [4.34, 4.34, 9.56], [2.17, 2.17, 9.56], [2.17, 2.17, 12.77], [0.0, 0.0, 12.77], [0.0, 0.0, 15.84], [2.17, 2.17, 15.84], [2.17, 2.17, 18.91], [0.0, 0.0, 18.91], [0.0, 0.0, 21.98], [2.17, 2.17, 21.98], [-6.42, 6.46, 25.12], [0.01, 0.04, 25.17], [-4.33, 8.54, 28.0], [2.25, 2.27, 28.18], [-2.18, 2.17, 6.68], [-0.0, 4.34, 6.66], [-0.0, 4.34, 9.56], [-2.18, 2.17, 9.56], [-2.17, 2.17, 12.77], [0.0, 4.35, 12.77], [0.0, 4.35, 15.84], [-2.17, 2.17, 15.84], [-2.17, 2.17, 18.91], [0.0, 4.35, 18.91], [0.0, 4.35, 21.98], [-2.17, 2.17, 21.98], [-2.23, 2.27, 25.12], [0.03, 4.36, 25.16], [-0.15, 4.36, 28.0], [-2.08, 2.24, 28.17], [-2.21, 1.24, 47.1], [-0.19, 0.65, 46.53], [2.74, 3.58, 44.94], [-2.15, 1.3, 43.34], [-0.14, 0.7, 42.8], [-2.14, 1.31, 41.15], [-0.13, 0.71, 40.6], [2.77, 3.62, 39.0], [-2.14, 1.31, 37.41], [-0.13, 0.72, 36.86], [-2.13, 1.32, 35.21], [-0.11, 0.72, 34.69], [2.81, 3.65, 33.12], [-2.09, 1.34, 31.67], [-0.1, 0.83, 31.0], [-4.82, 3.85, 47.1], [-2.8, 3.26, 46.53], [0.13, 6.19, 44.94], [-4.76, 3.91, 43.34], [-2.75, 3.31, 42.8], [-4.75, 3.92, 41.15], [-2.74, 3.32, 40.6], [0.17, 6.23, 39.0], [-4.75, 3.92, 37.41], [-2.74, 3.33, 36.86], [-4.73, 3.94, 35.18], [-2.74, 3.34, 34.66], [0.24, 6.21, 33.06], [-4.65, 4.03, 30.89], [-2.5, 3.26, 30.78], [-1.34, 4.72, 47.1], [0.68, 4.13, 46.53], [-0.74, 2.71, 44.94], [-1.29, 4.78, 43.34], [0.73, 4.18, 42.8], [-1.28, 4.78, 41.15], [0.74, 4.19, 40.6], [-0.7, 2.75, 39.0], [-1.27, 4.79, 37.41], [0.74, 4.2, 36.86], [-1.28, 4.81, 35.2], [0.74, 4.22, 34.69], [-0.68, 2.8, 33.12], [-1.19, 4.82, 31.51], [0.85, 4.23, 31.0], [1.27, 2.11, 47.1], [-5.4, 5.87, 46.53], [-6.82, 4.45, 44.94], [1.32, 2.17, 43.34], [-5.36, 5.92, 42.8], [1.33, 2.18, 41.15], [-5.35, 5.93, 40.6], [-6.78, 4.49, 39.0], [1.34, 2.18, 37.41], [-5.34, 5.93, 36.86], [1.34, 2.19, 35.21], [-5.33, 5.93, 34.65], [-6.81, 4.56, 33.06], [1.35, 2.24, 31.67], [-5.41, 6.18, 30.78], [-3.95, 7.32, 47.1], [-1.93, 6.74, 46.53], [-3.34, 5.32, 44.94], [-3.89, 7.38, 43.34], [-1.88, 6.79, 42.8], [-3.88, 7.39, 41.15], [-1.87, 6.8, 40.6], [-3.31, 5.36, 39.0], [-3.88, 7.4, 37.41], [-1.87, 6.8, 36.86], [-3.86, 7.39, 35.2], [-1.85, 6.82, 34.63], [-3.24, 5.44, 32.96], [-3.85, 7.48, 31.52], [-1.87, 6.8, 30.71]], "relaxed_positions_A": [[-2.18, 6.52, 6.68], [-4.35, 4.34, 6.66], [-4.35, 4.34, 9.56], [-2.18, 6.51, 9.56], [-2.17, 6.52, 12.77], [-4.35, 4.35, 12.77], [-4.35, 4.35, 15.84], [-2.17, 6.52, 15.84], [-2.17, 6.52, 18.91], [-4.35, 4.35, 18.91], [-4.35, 4.35, 21.98], [-2.17, 6.52, 21.98], [-2.16, 6.53, 25.03], [-4.34, 4.35, 24.99], [-4.49, 4.19, 28.53], [-2.25, 6.44, 28.07], [2.17, 2.17, 6.68], [-4.35, 8.68, 6.66], [4.34, 4.34, 9.56], [2.17, 2.17, 9.56], [2.17, 2.17, 12.77], [0.0, 0.0, 12.77], [0.0, 0.0, 15.84], [2.17, 2.17, 15.84], [2.17, 2.17, 18.91], [0.0, 0.0, 18.91], [0.0, 0.0, 21.98], [2.17, 2.17, 21.98], [-6.44, 6.46, 25.14], [0.01, 0.03, 25.13], [-4.34, 8.54, 28.01], [2.25, 2.25, 28.17], [-2.18, 2.17, 6.68], [-0.0, 4.34, 6.66], [-0.0, 4.34, 9.56], [-2.18, 2.17, 9.56], [-2.17, 2.17, 12.77], [0.0, 4.35, 12.77], [0.0, 4.35, 15.84], [-2.17, 2.17, 15.84], [-2.17, 2.17, 18.91], [0.0, 4.35, 18.91], [0.0, 4.35, 21.98], [-2.17, 2.17, 21.98], [-2.23, 2.26, 25.13], [0.02, 4.36, 25.13], [-0.15, 4.35, 28.01], [-2.1, 2.24, 28.17], [-2.21, 1.24, 47.11], [-0.19, 0.65, 46.54], [2.74, 3.58, 44.96], [-2.16, 1.3, 43.36], [-0.15, 0.7, 42.82], [-2.15, 1.31, 41.16], [-0.14, 0.71, 40.61], [2.77, 3.62, 39.02], [-2.14, 1.31, 37.42], [-0.13, 0.72, 36.87], [-2.14, 1.32, 35.22], [-0.11, 0.72, 34.69], [2.81, 3.65, 33.12], [-2.09, 1.33, 31.66], [-0.1, 0.84, 30.99], [-4.82, 3.85, 47.11], [-2.8, 3.26, 46.54], [0.13, 6.19, 44.96], [-4.77, 3.91, 43.36], [-2.75, 3.31, 42.82], [-4.76, 3.92, 41.16], [-2.74, 3.32, 40.61], [0.16, 6.23, 39.02], [-4.75, 3.92, 37.42], [-2.74, 3.33, 36.87], [-4.74, 3.94, 35.19], [-2.74, 3.34, 34.65], [0.24, 6.2, 33.06], [-4.65, 4.02, 30.92], [-2.5, 3.26, 30.78], [-1.35, 4.72, 47.11], [0.68, 4.13, 46.54], [-0.74, 2.71, 44.96], [-1.29, 4.77, 43.36], [0.72, 4.18, 42.82], [-1.28, 4.78, 41.16], [0.73, 4.19, 40.61], [-0.71, 2.75, 39.02], [-1.27, 4.79, 37.42], [0.74, 4.2, 36.87], [-1.28, 4.81, 35.21], [0.74, 4.22, 34.69], [-0.68, 2.79, 33.12], [-1.19, 4.82, 31.5], [0.86, 4.22, 30.99], [1.26, 2.11, 47.11], [-5.41, 5.87, 46.54], [-6.82, 4.45, 44.96], [1.32, 2.17, 43.36], [-5.36, 5.92, 42.82], [1.33, 2.18, 41.16], [-5.35, 5.93, 40.61], [-6.79, 4.49, 39.02], [1.33, 2.18, 37.42], [-5.35, 5.93, 36.87], [1.34, 2.19, 35.22], [-5.33, 5.93, 34.65], [-6.81, 4.57, 33.06], [1.35, 2.24, 31.67], [-5.42, 6.18, 30.79], [-3.95, 7.32, 47.11], [-1.93, 6.74, 46.54], [-3.35, 5.32, 44.96], [-3.9, 7.38, 43.36], [-1.88, 6.79, 42.82], [-3.89, 7.39, 41.16], [-1.88, 6.8, 40.61], [-3.31, 5.36, 39.02], [-3.88, 7.4, 37.42], [-1.87, 6.8, 36.87], [-3.86, 7.39, 35.21], [-1.86, 6.82, 34.62], [-3.24, 5.44, 32.96], [-3.86, 7.48, 31.5], [-1.87, 6.81, 30.71]], "largest_force_eV_per_A": 0.049}, "notes_on_the_results": {"warnings": ["Spin–orbit coupling may close or invert PbSe's gap, so its edges may be out by a few tenths of an eV.", "The comparison with measurements had no search of the whole zone, and took every spin–orbit shift from r²SCAN, so it doesn't test how the edges of PbSe are found here."]}, "run_times": ["structure search with the learned potential PET-MAD and D3 (123 atoms): 173 s on 16 vCPUs (AMD EPYC).", "r²SCAN+rVV10 potentials and edges of a bulk crystal in our DFT code, 2 runs (2 to 5 atoms): 4 to 5 s each on 16 vCPUs (AMD EPYC).", "HSE06 band edges of a bulk crystal in our DFT code, 2 runs (2 to 5 atoms): 5 to 6 s each on 16 vCPUs (AMD EPYC).", "r²SCAN+rVV10 relaxation of a slab in our DFT code, 3 runs (48 to 123 atoms): 38 to 384 s each on 16 vCPUs (AMD EPYC, Intel Xeon).", "r²SCAN+rVV10 single point of a slab in our DFT code, 3 runs (48 to 123 atoms): 16 to 222 s each on 16 vCPUs (AMD EPYC, Intel Xeon).", "HSE06 band edges of PbSe, at listed points and over the zone, in our DFT code (2 atoms): 9 s on 16 vCPUs (Intel Xeon).", "HSE06 band edges of PbSe over the zone, without and with spin–orbit coupling, each started from r²SCAN, in our DFT code (2 atoms): 41 s on 16 vCPUs (Intel Xeon).", "HSE06 band edges of CaMg₂N₂, at listed points and over the zone, in our DFT code (5 atoms): 10 s on 16 vCPUs (AMD EPYC)."]}